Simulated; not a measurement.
{"property": "segregation of a dopant, solute or vacancy to a planar fault", "host": "InN", "host_structure": "wurtzite", "fault": "I2 stacking fault on (0 0 0 1)", "guest": "Sc on a site of In, neutral", "series": ["Guests on sites of In at the I2 stacking fault on (0 0 0 1) in wurtzite InN"], "definition": "A segregation energy is that of the cell with the guest at a site, less that with it at the reference, 11.1 Å from the fault's middle. A negative one means that the fault binds the guest. The record is for this charge alone, which needn't be the stable one.", "method": "r²SCAN, with plane waves and PAW, in a fixed periodic cell of 192 sites, in which the faults lie 23 Å apart and the guest 12.3 Å from its images. The learned potential PET-MAD, which knows no charge, relaxed 24 starts, with the guest or its neighbours pushed off each site. r²SCAN relaxed every atom, from each ideal site, shaken and without symmetry. The plane waves faded out smoothly about a cutoff of 510 eV, with Gaussian smearing of 0.01 eV, and energies are taken to zero width. The k-mesh was 2×2×1, shifted off Γ. The DFT code's search for lower electronic states ran on each final structure, and included magnetic ones. HSE06 and PBEsol repeated the main sites as single points on r²SCAN's structures, at 480 and 480 eV. The structures were scaled by 0.998 for PBEsol, which brings the pure host to that functional's own volume. There is no spin–orbit coupling, and no vibration or temperature. Neighbours are listed out to 2.64 Å, or to 1.22 times the nearest one's distance if that is more.", "known_errors": "No segregation energy has been checked against a measurement. Wider or longer cells moved ten guests' energies by 0.003 eV (3%) on average, and at most by 0.019. A search with about three times the starts, and harder shakes, changed one of 32 cases drawn at random by over 0.01 eV: an interstitial H, by 0.08. None of those guests had a lone pair.", "segregation_energy_on_the_site_nearest_the_fault's_middle_eV": {"r2SCAN": 0.05, "HSE06": 0.05, "PBEsol": 0.05}, "agreement": "The methods agree on the sign. They span 0, or 0% of their mean size.", "lowest_site_near_the_fault": {"height_ang": -5.39, "segregation_energy_eV": {"r2SCAN": 0.005, "HSE06": 0.005, "PBEsol": 0.005}}, "sites": [{"height_ang": 0.35, "segregation_energy_eV": {"r2SCAN": 0.05, "HSE06": 0.05, "PBEsol": 0.05}, "r2SCAN": {"without_the_guest": {"stacking": "cubic", "neighbours_ang": "3 N at 2.166, 1 N at 2.174", "bader_charge_e": 1.54}, "neighbours_ang": "4 N at 2.108", "move_off_the_site_ang": 0.0, "bader_charge_e": 1.91, "gap_on_a_mesh_that_misses_the_band_edges_eV": 1.16}}, {"height_ang": -2.53, "segregation_energy_eV": {"r2SCAN": 0.024, "HSE06": 0.023, "PBEsol": 0.026}, "r2SCAN": {"without_the_guest": {"stacking": "cubic", "neighbours_ang": "3 N at 2.164, 1 N at 2.174", "bader_charge_e": 1.55}, "neighbours_ang": "3 N at 2.107, 1 N at 2.116", "move_off_the_site_ang": 0.02, "bader_charge_e": 1.92, "gap_on_a_mesh_that_misses_the_band_edges_eV": 1.16}}, {"height_ang": 3.22, "segregation_energy_eV": {"r2SCAN": 0.033}, "r2SCAN": {"without_the_guest": {"stacking": "hexagonal", "neighbours_ang": "4 N at 2.165", "bader_charge_e": 1.54}, "neighbours_ang": "1 N at 2.101, 3 N at 2.108", "move_off_the_site_ang": 0.01, "bader_charge_e": 1.91, "gap_on_a_mesh_that_misses_the_band_edges_eV": 1.15}}, {"height_ang": -5.39, "segregation_energy_eV": {"r2SCAN": 0.005, "HSE06": 0.005, "PBEsol": 0.005}, "r2SCAN": {"without_the_guest": {"stacking": "hexagonal", "neighbours_ang": "3 N at 2.163, 1 N at 2.168", "bader_charge_e": 1.55}, "neighbours_ang": "4 N at 2.108", "move_off_the_site_ang": 0.01, "bader_charge_e": 1.92, "gap_on_a_mesh_that_misses_the_band_edges_eV": 1.17}}, {"height_ang": 8.95, "segregation_energy_eV": {"r2SCAN": 0.0}, "r2SCAN": {"without_the_guest": {"stacking": "hexagonal", "neighbours_ang": "3 N at 2.163, 1 N at 2.168", "bader_charge_e": 1.55}, "neighbours_ang": "4 N at 2.108", "move_off_the_site_ang": 0.01, "bader_charge_e": 1.92, "gap_on_a_mesh_that_misses_the_band_edges_eV": 1.13}}, {"height_ang": -11.12, "role": "the reference", "stands_at_eV": 0.0, "r2SCAN": {"without_the_guest": {"stacking": "hexagonal", "neighbours_ang": "3 N at 2.163, 1 N at 2.168", "bader_charge_e": 1.55}, "neighbours_ang": "4 N at 2.108", "move_off_the_site_ang": 0.01, "bader_charge_e": 1.92, "gap_on_a_mesh_that_misses_the_band_edges_eV": 1.13}}], "change_in_the_fault's_energy_for_each_percent_of_those_sites_mJ_per_m2": {"about": "It's an estimate for dilute guests spread at random, with no segregation. One part sums the energies on the 4 atomic planes of In nearest the fault, and is uncertain by about 0.3, from the reference alone. The other is from the fault's own stress, as each per cent changes the lattice by −0.026%, taken as alike along all axes.", "r2SCAN": 1.4, "its_parts": {"from_the_sites": 1.6, "from_the_lattice": -0.3}}, "relaxation_volume_at_the_reference_from_the_cell's_pressure_r2SCAN_ang3": -2.5, "clean_fault_r2SCAN": {"energy_mJ_per_m2": 83.4, "expansion_along_the_normal_ang": 0.038, "volume_for_each_site_ang3": 15.62}, "perfect_crystal_r2SCAN": {"space_group": "P6_3mc (186)", "unstrained_cell_to_which_the_indices_refer": {"a_ang": 3.548, "b_ang": 3.548, "c_ang": 5.722, "alpha": 90.0, "beta": 90.0, "gamma": 120.0}, "bulk_modulus_at_fixed_shape_and_sites_GPa": 140, "unstrained_gap_eV": 0.08}, "structures_r2SCAN": {"about": "The atoms are those nearest the guest, in Å from it, with z along the fault's normal.", "cell_ang": [[10.643, -6.145, 0.0], [0.0, 12.289, 0.0], [-1.774, -1.024, 22.926]], "at_a_height_of_0.35_ang": ["Sc 0.000 0.000 0.000", "N -1.726 -0.996 -0.685", "N 0.000 1.993 -0.685", "N 1.726 -0.996 -0.685", "N 0.000 0.000 2.111", "In -1.765 1.019 2.860", "In 1.765 1.019 2.860", "In 0.000 -2.039 2.860", "In -1.769 -1.021 -2.866", "In 0.001 2.044 -2.866", "In 1.770 -1.021 -2.866", "In 1.765 3.063 -0.007", "In 3.535 -0.003 -0.007", "In -1.770 -3.060 -0.007", "In 1.771 -3.060 -0.007", "In -3.535 -0.003 -0.007", "In -1.765 3.064 -0.007"], "at_the_reference": ["Sc 0.000 0.000 0.000", "N 0.000 0.000 2.106", "N 1.733 1.001 -0.663", "N 0.000 -2.001 -0.663", "N -1.733 1.000 -0.663", "In 1.773 1.024 -2.837", "In -0.001 -2.048 -2.837", "In -1.774 1.024 -2.837", "In 1.763 1.018 2.858", "In 0.000 -2.036 2.858", "In -1.763 1.018 2.858", "In 3.538 0.003 0.006", "In 1.772 3.063 0.006", "In -1.767 -3.066 0.006", "In 1.767 -3.066 0.006", "In -3.539 0.003 0.006", "In -1.772 3.063 0.006", "N -0.001 0.000 -3.540"]}, "run_times": ["r²SCAN relaxation of the perfect crystal, in the DFT code (4 atoms): 14 s on 8 vCPUs (AMD EPYC).", "r²SCAN relaxation of a fault, with single points of it and of the perfect crystal, in the DFT code (16 atoms): 78 s on 16 vCPUs (AMD EPYC).", "a search of a guest's sites and forms on the learned potential PET-MAD (192 atoms): 118 s on 16 vCPUs (AMD EPYC).", "r²SCAN runs of the wide cell without a guest, in the DFT code, 2 runs (192 atoms): 42 to 160 s each on 16 vCPUs (AMD EPYC, Intel Xeon).", "r²SCAN relaxation and single point of a guest at one site, in the DFT code, 6 runs (192 atoms): 316 to 1,256 s each on 16 vCPUs (AMD EPYC, Intel Xeon).", "HSE06 single points on r²SCAN's structures, in the DFT code (192 atoms): 95 s on one H100.", "PBEsol search for the perfect crystal's volume, in the DFT code (4 atoms): 5 s on 8 vCPUs (AMD EPYC).", "PBEsol single points on r²SCAN's structures, in the DFT code, 4 runs (192 atoms): 324 to 839 s each on 16 vCPUs (Intel Xeon, Intel Xeon 6975P-C)."]}